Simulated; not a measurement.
{"material": "amorphous Al₄₅Si₃₁Sc₁₆La₈ oxide", "family": "silicate, aluminate and oxynitride glasses", "design": {"Al": 45, "Mg": 0, "Sr": 0, "La": 8, "Y": 0, "Sc": 16, "Ta": 0, "Ti": 0, "nitrogen": 0}, "nominal_atomic_percent": {"Al": 16.95, "Si": 11.68, "Sc": 6.03, "La": 3.01, "O": 62.34}, "method": "One small cell of this glass, which a learned potential quenched from the melt. r²SCAN in the DFT code relaxed the atoms without spin, in a cell whose volume the potential had set, and HSE06 was run on the result. A gap lies between a cell's highest filled and lowest empty levels at Γ, so tail and defect states count. The formation energy is from the elements' crystals and O₂ and N₂ molecules, with no correction. The quench is many orders of magnitude faster than any real melt's, and the glass has no hydrogen or pores, so a deposited film may be denser or lighter. This composition may crystallise or unmix when it is really melted.", "check_against_measurements": "None of these values has been checked against measurements.", "atoms_in_the_cell": {"Al": 13, "La": 2, "O": 48, "Sc": 5, "Si": 9}, "shows_crystalline_order": false, "formation_energy_ev_per_atom": -3.182, "r2scan_gap_ev": 4.699, "hse06_gap_ev": 5.765, "relaxation": {"converged": true, "steps": 7, "energy_change_ev": -0.109, "largest_force_left_ev_per_angstrom": 0.062}, "structure_from_the_learned_potential": {"cubic_cell_side_angstrom": 10.014, "positions_angstrom": {"Al": [[5.303, 2.695, 4.792], [4.903, 2.457, 1.663], [4.835, 0.238, 6.486], [6.506, 1.477, 8.978], [7.207, 0.112, 4.503], [5.578, 5.21, 3.274], [1.846, 3.501, 6.973], [9.52, 8.578, 5.716], [1.341, 8.005, 3.358], [9.978, 0.373, 3.108], [2.371, 2.637, 3.685], [8.769, 7.591, 9.695], [5.897, 4.475, 0.157]], "La": [[8.702, 3.334, 3.497], [5.043, 8.17, 9.344]], "O": [[9.496, 5.99, 9.344], [8.923, 0.601, 1.644], [2.665, 8.0, 7.438], [7.806, 9.009, 5.691], [5.691, 7.438, 1.29], [6.426, 3.804, 4.019], [0.003, 4.95, 4.718], [6.439, 1.647, 2.244], [2.907, 7.937, 0.038], [5.816, 0.989, 5.217], [1.452, 9.43, 2.332], [5.293, 8.572, 6.691], [8.517, 4.273, 6.838], [5.82, 2.744, 9.934], [2.033, 5.3, 0.181], [2.365, 0.383, 8.601], [7.383, 7.78, 8.635], [2.182, 4.127, 2.697], [9.906, 8.771, 4.035], [4.113, 2.327, 3.413], [0.577, 9.462, 6.714], [9.147, 6.89, 6.309], [2.351, 3.435, 5.268], [0.882, 1.847, 3.367], [2.22, 7.435, 4.775], [1.329, 6.464, 2.543], [6.865, 6.459, 3.356], [8.538, 1.14, 4.131], [8.343, 7.664, 1.366], [7.515, 4.858, 0.65], [6.738, 0.125, 0.129], [0.378, 2.499, 7.108], [9.909, 4.49, 1.519], [9.232, 3.363, 9.28], [5.839, 5.985, 6.31], [0.327, 8.331, 9.408], [5.127, 3.377, 6.42], [5.298, 5.175, 8.692], [3.445, 5.443, 6.854], [2.978, 2.926, 8.2], [5.078, 4.334, 1.735], [1.013, 5.17, 7.142], [4.163, 5.785, 4.147], [6.932, 9.229, 2.841], [4.898, 0.917, 8.207], [7.746, 1.854, 7.83], [3.641, 1.579, 0.553], [3.139, 0.249, 6.127]], "Sc": [[2.198, 5.364, 4.429], [1.664, 9.374, 0.371], [3.951, 7.139, 5.855], [1.612, 6.678, 8.845], [7.094, 7.441, 6.732]], "Si": [[6.988, 7.583, 2.214], [2.107, 9.517, 7.134], [8.975, 2.91, 7.721], [9.654, 5.323, 6.261], [9.011, 4.685, 0.136], [7.32, 0.428, 1.636], [3.482, 1.618, 8.944], [4.953, 4.835, 7.105], [1.444, 5.118, 1.639]]}}, "structure_relaxed_by_dft": {"cubic_cell_side_angstrom": 10.014, "positions_angstrom": {"Al": [[5.307, 2.726, 4.811], [4.937, 2.467, 1.671], [4.844, 0.242, 6.482], [6.509, 1.486, 8.98], [7.228, 0.134, 4.518], [5.578, 5.214, 3.302], [1.821, 3.489, 6.953], [9.533, 8.575, 5.721], [1.331, 7.987, 3.348], [10.0, 0.365, 3.116], [2.386, 2.632, 3.69], [8.746, 7.572, 9.676], [5.923, 4.473, 0.175]], "La": [[8.715, 3.334, 3.478], [4.982, 8.159, 9.339]], "O": [[9.506, 5.982, 9.359], [8.944, 0.6, 1.648], [2.69, 8.015, 7.454], [7.817, 9.014, 5.695], [5.66, 7.486, 1.276], [6.446, 3.829, 4.059], [9.987, 4.947, 4.735], [6.488, 1.68, 2.248], [2.82, 7.921, 0.055], [5.826, 1.01, 5.224], [1.443, 9.406, 2.316], [5.3, 8.574, 6.654], [8.494, 4.302, 6.865], [5.842, 2.747, 9.947], [2.046, 5.273, 0.154], [2.371, 0.357, 8.62], [7.341, 7.719, 8.632], [2.201, 4.109, 2.674], [9.899, 8.757, 4.034], [4.134, 2.337, 3.42], [0.607, 9.474, 6.692], [9.159, 6.898, 6.345], [2.365, 3.463, 5.257], [0.901, 1.841, 3.368], [2.191, 7.413, 4.778], [1.353, 6.429, 2.537], [6.835, 6.491, 3.341], [8.572, 1.143, 4.154], [8.325, 7.678, 1.345], [7.537, 4.852, 0.679], [6.757, 0.143, 0.135], [0.343, 2.494, 7.065], [9.935, 4.452, 1.498], [9.209, 3.339, 9.268], [5.818, 6.001, 6.306], [0.295, 8.327, 9.359], [5.118, 3.403, 6.44], [5.351, 5.168, 8.704], [3.461, 5.486, 6.933], [2.943, 2.884, 8.184], [5.103, 4.337, 1.751], [0.997, 5.148, 7.157], [4.153, 5.767, 4.166], [6.94, 9.248, 2.842], [4.906, 0.915, 8.205], [7.721, 1.86, 7.796], [3.661, 1.578, 0.55], [3.146, 0.264, 6.132]], "Sc": [[2.188, 5.373, 4.359], [1.61, 9.365, 0.354], [3.932, 7.133, 5.867], [1.582, 6.67, 8.83], [7.09, 7.431, 6.728]], "Si": [[6.971, 7.609, 2.198], [2.124, 9.519, 7.141], [8.951, 2.916, 7.705], [9.647, 5.325, 6.274], [9.022, 4.664, 0.136], [7.341, 0.447, 1.636], [3.472, 1.603, 8.947], [4.963, 4.859, 7.132], [1.461, 5.09, 1.611]]}}, "run_times": ["a learned potential's quench at 7 K/ps in LAMMPS, 4 melts to a run, 4 runs (401 atoms): 2,782 to 3,992 s each on 4 vCPUs (AMD EPYC, Intel Xeon).", "a learned potential's quench of 6 small cells in LAMMPS (77 atoms): 228 s on 4 vCPUs (AMD EPYC).", "r²SCAN relaxation, 6 runs (77 to 82 atoms): 24 to 110 s each on 16 vCPUs (Intel Xeon).", "r²SCAN single point, 6 runs (77 to 82 atoms): 9 to 15 s each on 16 vCPUs (Intel Xeon).", "HSE06 single point, 6 runs (77 to 82 atoms): 21 to 43 s each on 16 vCPUs (Intel Xeon)."]}